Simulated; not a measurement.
{"material": "Im-3m W(110) on Pnma TaVO₅(100)", "family": "metals on semiconductors and insulators", "design": {"substrate": "TaVO5", "film": "W", "fit": 1}, "method": "One abrupt interface between two stoichiometric slabs in vacuum, at 0 K, with the film strained to the substrate. Indices are on the axes of each space group's standard setting. Each crystal was relaxed beforehand in r²SCAN+rVV10 in VASP. The learned potential PET-MAD ranked its faces and endings, and with D3 chose the arrangement, and but for magnetic metals and some other magnets set the film's thinning and inner displacements and each slab's far face, which DFT holds as they are. r²SCAN+rVV10 in our DFT code (PAW, 480 eV, dipole correction) relaxed up to 6 Å on each side of the interface, and the same atoms of each slab alone, for up to three pairs of endings. The values are those of the pair with the highest work of separation less the cost of its two cuts, which is the potential's less what the bare slabs gain in DFT. Band edges are those of the unstrained bulk crystals in HSE06, plus any spin–orbit shift from r²SCAN in VASP, lined up by the atoms' potentials in each slab's middle, and followed to the interface along any field there.", "check_against_measurements": {"summary": "The barriers were compared with published measurements on 249 pairs, whatever face was measured and with a pair's two barriers related by its measured gap, and were 0.45 eV off for electrons and 0.53 for holes (root mean square), with the largest misses on wide gaps. Their differences between two substrates under one metal beat predicting none, though for electrons only narrowly without the gaps of over 5 eV, but those between two metals on one substrate didn't: they were 0.44 eV off against 0.38, though 70% of those measured at 0.2 eV or more had the right sign. The works were compared with those of 62 pairs, mostly from liquid drops on ceramics or glass and then raised by 28% (the median by which the solid metals' calculated surface energies exceed their liquids' measured surface tensions), and were 0.76 J/m² too high on average, most of all on nitrides, SiC and diamond, and their differences were worse than predicting none (1.04 against 0.54 J/m²). The dipole is unchecked. Where two metals' barriers were calculated to differ by 0.65 eV or more, the measured difference was typically a third of that, so a ranking of metals is the calculation's, and may not hold in real contacts. The 25 electron barriers that were calculated at 0.6 eV or less, with 1.5 eV or more for holes, were 0.5 eV too low on average. About a fifth of the library was added after this comparison: most of its magnets, ordered alloys and semimetals, every crystal of over 24 atoms, and those with Pr, Nd or a noble gas. Eleven electron barriers with those metals, seven of them Cr's, were then 0.77 eV off, or 0.43 without Cr on BN, which was 2.2 eV too low. Three more were stopped unfinished.", "properties": {"electron barrier": {"bar": "missed, with an error in a change of substrate of 0.63 eV, against a bar of 0.40 and 1.31 for predicting no change", "least_change_taken_as_resolved": "0.65 eV"}, "hole barrier": {"bar": "missed, with an error in a change of substrate of 0.80 eV, against a bar of 0.40 and 1.71 for predicting no change", "least_change_taken_as_resolved": "0.8 eV"}}, "failed": {"a barrier's change between two metals on one substrate": "an error of 0.44 eV, against a bar of 0.40 and 0.38 for predicting no change", "work of separation": "an error in a change of 1.04 J/m², against a bar of 0.45 and 0.54 for predicting no change"}}, "warnings": ["Only those faces of TaVO₅ that have small cells were tried, so it may have one of lower energy.", "Nothing tests how far the two crystals would react in time, or whether this interface could be grown. Other faces, endings or oxygen contents can give very different values."], "caution": "Some of these results are doubtful; see the notes after them.", "substrate": {"formula": "TaVO5", "space_group": "Pnma", "lattice_lengths_A": [11.886, 5.54, 6.951], "face": "(100)", "cells_in_the_ending": 1, "outer_planes_before_relaxing": "O, V at 1.7 Å, O₂ at 2.1 Å, TaO at 2.7 Å", "on_the_relaxed_bare_face": "each element's outermost atom lies at a depth of 0.0 Å for O, 1.5 Å for V and 2.8 Å for Ta", "hse06_gap_eV": 3.5, "r2scan_rvv10_gap_without_spin_orbit_coupling_eV": 2.52, "spin_orbit_coupling_included": true, "bare_ionisation_energy_eV": 9.44, "bare_electron_affinity_eV": 5.94}, "film": {"formula": "W", "space_group": "Im-3m", "lattice_lengths_A": [3.159, 3.159, 3.159], "face": "(110)", "cells_in_the_ending": 1, "outer_planes_before_relaxing": "W, W at 2.2 Å", "note": "The lattice lengths are the unstrained crystal's, and the bare levels the strained film's.", "bare_work_function_eV": 4.99}, "fit": "11 cells of W(110) on 2 of TaVO₅(100), with [3-3-1] along [001], in 77.0 Å² and 178 atoms; the film is strained by +1.7% and −2.5% in the plane and +0.4% along its normal", "values": {"electron_barrier_eV": 0.16, "hole_barrier_eV": 3.34, "work_of_separation_J_per_m2": 2.03, "shortest_distance_across_A": 2.02, "interface_dipole_eV": -1.11}, "standard_errors": {"electron_barrier_eV": 0.2, "hole_barrier_eV": 0.2, "interface_dipole_eV": 0.2}, "definitions": {"electron_barrier_eV": "The substrate's conduction edge less the Fermi level.", "hole_barrier_eV": "The Fermi level less the substrate's valence edge.", "work_of_separation_J_per_m2": "The energy to part the interface into two relaxed slabs, with the film still strained.", "shortest_distance_across_A": "The shortest distance between an atom of the substrate and one of the film.", "interface_dipole_eV": "How far joining raises the film's levels against the substrate's, from where a common vacuum level puts them.", "standard_errors": "Rough allowances for tied endings, a field in a slab, charge in r²SCAN's bands or a semimetal's gap on the k-mesh. They aren't statistical, and leave out the method's own error."}, "search": ["the learned potential PET-MAD, with D3's dispersion, relaxed 32 placings, and has a work of separation of 1.70 J/m² for this one", "TaVO₅ ends, before relaxing and in one cell of its face, in O, V at 1.7 Å, O₂ at 2.1 Å, TaO at 2.7 Å"], "other_endings": [], "bonding": "shortest distance across 2.02 Å (W–O, the film's atom first); contacts within 1.17 times their covalent radii and 0.7 Å of both atoms' shortest: W–O 16.9 per nm² at 2.02–2.31 Å, W–V 6.5 per nm² at 2.41–2.77 Å", "structure": {"cell_A": [[0.0, 6.951, 0.0], [-11.079, 0.0, 0.0], [0.0, 0.0, 50.4]], "symbols": "O V O O O Ta O O Ta O O O V O O V O O O Ta O O Ta O O O V O O V O O O Ta O O Ta O O O V O O V O O O Ta O O Ta O O O V O O V O O O Ta O O Ta O O O V O O V O O O Ta O O Ta O O O V O O V O O O Ta O O Ta O O O V O O V O O O Ta O O Ta O O O V O W W W W W W W W W W W W W W W W W W W W W W W W W W W W W W W W W W W W W W W W W W W W W W W W W W W W W W W W W W W W W W W W W W", "substrate_atoms": 112, "positions_from_the_learned_potential_A": [[-1.38, 6.66, 7.26], [-1.4, 0.3, 8.72], [-5.51, 1.33, 8.94], [-2.84, 1.31, 8.92], [-1.39, 5.91, 9.89], [-4.16, 2.15, 10.02], [-5.49, 3.51, 10.45], [-2.8, 3.49, 10.43], [-1.39, 4.49, 11.18], [-4.15, 1.11, 11.53], [-0.01, 5.71, 12.19], [-2.8, 5.68, 12.18], [-4.16, 6.56, 12.49], [-1.39, 3.55, 12.96], [-4.15, 0.18, 14.09], [-1.38, 3.28, 14.67], [-5.53, 2.4, 15.06], [-2.78, 2.4, 15.06], [-1.38, 4.74, 15.56], [-4.15, 1.1, 15.82], [-5.54, 0.0, 16.51], [-2.77, 0.0, 16.51], [-1.38, 5.85, 17.2], [-4.15, 2.21, 17.46], [-0.01, 4.56, 17.96], [-2.76, 4.56, 17.96], [-4.15, 3.67, 18.35], [-1.38, 6.77, 18.93], [-4.15, 3.3, 20.03], [-1.38, 0.19, 20.62], [-5.53, 1.08, 21.0], [-2.78, 1.08, 21.0], [-1.38, 5.68, 21.5], [-4.15, 2.38, 21.76], [-5.54, 3.48, 22.45], [-2.77, 3.48, 22.45], [-1.38, 4.57, 23.15], [-4.15, 1.27, 23.41], [-0.01, 5.87, 23.9], [-2.76, 5.87, 23.9], [-4.15, 6.76, 24.29], [-1.38, 3.65, 24.88], [-4.23, 0.02, 26.03], [-1.62, 3.28, 26.52], [-5.88, 2.13, 26.94], [-3.01, 2.35, 26.58], [-1.74, 4.68, 27.62], [-4.28, 1.08, 27.6], [-5.49, 6.89, 28.61], [-2.75, 0.18, 28.41], [-1.51, 5.92, 29.1], [-4.05, 2.53, 28.92], [-0.54, 4.33, 29.97], [-3.19, 5.11, 30.27], [-4.48, 3.74, 30.02], [-6.27, 1.89, 30.77], [-6.92, 6.66, 7.26], [-6.94, 0.3, 8.72], [-11.05, 1.33, 8.94], [-8.38, 1.31, 8.92], [-6.93, 5.91, 9.89], [-9.7, 2.15, 10.02], [-11.03, 3.51, 10.45], [-8.34, 3.49, 10.43], [-6.93, 4.49, 11.18], [-9.69, 1.11, 11.53], [-5.55, 5.71, 12.19], [-8.34, 5.68, 12.18], [-9.7, 6.56, 12.49], [-6.93, 3.55, 12.96], [-9.69, 0.18, 14.09], [-6.92, 3.28, 14.67], [-11.07, 2.4, 15.06], [-8.32, 2.4, 15.06], [-6.92, 4.74, 15.56], [-9.69, 1.1, 15.82], [0.0, 0.0, 16.51], [-8.31, 0.0, 16.51], [-6.92, 5.85, 17.2], [-9.69, 2.21, 17.46], [-5.55, 4.56, 17.96], [-8.3, 4.56, 17.96], [-9.69, 3.67, 18.35], [-6.92, 6.77, 18.93], [-9.69, 3.3, 20.03], [-6.92, 0.19, 20.62], [-11.07, 1.08, 21.0], [-8.32, 1.08, 21.0], [-6.92, 5.68, 21.5], [-9.69, 2.38, 21.76], [0.0, 3.48, 22.45], [-8.31, 3.48, 22.45], [-6.92, 4.57, 23.15], [-9.69, 1.27, 23.41], [-5.55, 5.87, 23.9], [-8.3, 5.87, 23.9], [-9.69, 6.76, 24.29], [-6.92, 3.65, 24.88], [-9.84, 0.1, 26.02], [-7.12, 3.2, 26.49], [-0.32, 2.29, 27.08], [-8.59, 2.41, 26.55], [-7.05, 4.62, 27.61], [-9.87, 1.15, 27.6], [-11.05, 6.89, 28.62], [-8.26, 0.21, 28.24], [-7.09, 5.95, 28.97], [-9.37, 2.45, 28.96], [-6.06, 4.65, 30.27], [-8.71, 5.08, 29.87], [-9.9, 3.76, 29.91], [-11.03, 1.75, 30.89], [-5.08, 3.71, 43.14], [-3.57, 4.02, 40.98], [-5.09, 3.71, 38.74], [-3.58, 4.03, 36.51], [-5.08, 3.71, 34.25], [-3.43, 3.99, 32.14], [-7.09, 5.6, 43.14], [-5.59, 5.92, 40.98], [-7.1, 5.6, 38.74], [-5.59, 5.92, 36.49], [-7.1, 5.63, 34.24], [-5.66, 5.89, 32.05], [-4.07, 6.23, 43.14], [-2.57, 6.55, 40.98], [-4.08, 6.24, 38.74], [-2.57, 6.55, 36.51], [-4.08, 6.23, 34.25], [-2.67, 6.56, 31.96], [-6.09, 1.18, 43.14], [-4.58, 1.49, 40.98], [-6.1, 1.18, 38.74], [-4.59, 1.5, 36.5], [-6.1, 1.19, 34.23], [-4.58, 1.5, 32.0], [-8.1, 3.07, 43.14], [-6.6, 3.39, 40.98], [-8.11, 3.08, 38.74], [-6.6, 3.4, 36.5], [-8.09, 3.1, 34.27], [-6.58, 3.45, 32.06], [-10.12, 4.97, 43.14], [-8.61, 5.29, 40.98], [-10.12, 4.97, 38.74], [-8.61, 5.29, 36.5], [-10.11, 4.95, 34.26], [-8.66, 5.32, 31.94], [-9.11, 0.55, 43.14], [-7.6, 0.86, 40.98], [-9.12, 0.55, 38.74], [-7.6, 0.87, 36.5], [-9.11, 0.53, 34.26], [-7.53, 0.85, 31.99], [-0.04, 2.44, 43.14], [-9.62, 2.76, 40.98], [-0.05, 2.44, 38.74], [-9.62, 2.76, 36.51], [-0.07, 2.44, 34.28], [-9.63, 2.74, 32.11], [-2.06, 4.34, 43.14], [-0.55, 4.65, 40.98], [-2.07, 4.34, 38.74], [-0.55, 4.65, 36.5], [-2.03, 4.35, 34.3], [-0.55, 4.74, 32.01], [-1.05, 6.86, 43.14], [-10.62, 0.23, 40.98], [-1.06, 6.87, 38.74], [-10.63, 0.23, 36.5], [-1.06, 6.86, 34.25], [-10.62, 0.17, 32.1], [-3.06, 1.81, 43.14], [-1.56, 2.13, 40.98], [-3.07, 1.81, 38.74], [-1.56, 2.12, 36.51], [-3.08, 1.79, 34.28], [-1.57, 2.05, 32.07]], "relaxed_positions_A": [[-1.38, 6.66, 7.26], [-1.4, 0.3, 8.72], [-5.51, 1.33, 8.94], [-2.84, 1.31, 8.92], [-1.39, 5.91, 9.89], [-4.16, 2.15, 10.02], [-5.49, 3.51, 10.45], [-2.8, 3.49, 10.43], [-1.39, 4.49, 11.18], [-4.15, 1.11, 11.53], [-0.01, 5.71, 12.19], [-2.8, 5.68, 12.18], [-4.16, 6.56, 12.49], [-1.39, 3.55, 12.96], [-4.15, 0.18, 14.09], [-1.38, 3.28, 14.67], [-5.53, 2.4, 15.06], [-2.78, 2.4, 15.06], [-1.38, 4.74, 15.56], [-4.15, 1.1, 15.82], [-5.54, 0.0, 16.51], [-2.77, 0.0, 16.51], [-1.38, 5.85, 17.2], [-4.15, 2.21, 17.46], [-0.01, 4.56, 17.96], [-2.76, 4.56, 17.96], [-4.15, 3.67, 18.35], [-1.38, 6.77, 18.93], [-4.15, 3.3, 20.03], [-1.38, 0.19, 20.62], [-5.53, 1.08, 21.0], [-2.78, 1.08, 21.0], [-1.38, 5.68, 21.5], [-4.15, 2.38, 21.76], [-5.54, 3.48, 22.45], [-2.77, 3.48, 22.45], [-1.38, 4.57, 23.15], [-4.15, 1.27, 23.41], [-0.01, 5.87, 23.9], [-2.76, 5.87, 23.9], [-4.15, 6.76, 24.29], [-1.38, 3.65, 24.88], [-4.15, 0.3, 25.97], [-1.49, 3.45, 26.59], [-5.71, 2.48, 27.2], [-3.01, 2.75, 26.98], [-1.48, 4.99, 27.27], [-4.13, 1.22, 27.67], [-5.26, 6.8, 28.43], [-2.51, 0.45, 28.31], [-1.39, 6.02, 29.06], [-4.19, 2.24, 29.51], [-0.89, 3.97, 29.48], [-3.18, 5.18, 29.45], [-4.51, 4.01, 29.54], [-6.79, 0.77, 30.37], [-6.92, 6.66, 7.26], [-6.94, 0.3, 8.72], [-11.05, 1.33, 8.94], [-8.38, 1.31, 8.92], [-6.93, 5.91, 9.89], [-9.7, 2.15, 10.02], [-11.03, 3.51, 10.45], [-8.34, 3.49, 10.43], [-6.93, 4.49, 11.18], [-9.69, 1.11, 11.53], [-5.55, 5.71, 12.19], [-8.34, 5.68, 12.18], [-9.7, 6.56, 12.49], [-6.93, 3.55, 12.96], [-9.69, 0.18, 14.09], [-6.92, 3.28, 14.67], [-11.07, 2.4, 15.06], [-8.32, 2.4, 15.06], [-6.92, 4.74, 15.56], [-9.69, 1.1, 15.82], [0.0, 0.0, 16.51], [-8.31, 0.0, 16.51], [-6.92, 5.85, 17.2], [-9.69, 2.21, 17.46], [-5.55, 4.56, 17.96], [-8.3, 4.56, 17.96], [-9.69, 3.67, 18.35], [-6.92, 6.77, 18.93], [-9.69, 3.3, 20.03], [-6.92, 0.19, 20.62], [-11.07, 1.08, 21.0], [-8.32, 1.08, 21.0], [-6.92, 5.68, 21.5], [-9.69, 2.38, 21.76], [0.0, 3.48, 22.45], [-8.31, 3.48, 22.45], [-6.92, 4.57, 23.15], [-9.69, 1.27, 23.41], [-5.55, 5.87, 23.9], [-8.3, 5.87, 23.9], [-9.69, 6.76, 24.29], [-6.92, 3.65, 24.88], [-9.72, 0.29, 25.92], [-7.05, 3.43, 26.6], [-0.2, 2.42, 27.12], [-8.53, 2.68, 26.98], [-7.06, 4.97, 27.32], [-9.78, 1.13, 27.64], [-10.77, 6.59, 28.28], [-8.15, 0.33, 28.13], [-6.95, 6.11, 29.02], [-9.79, 2.09, 29.42], [-6.29, 4.29, 29.57], [-8.75, 5.22, 29.86], [-10.14, 3.87, 29.62], [-11.7, 0.55, 30.38], [-5.6, 2.52, 42.75], [-4.09, 2.84, 40.59], [-5.61, 2.53, 38.35], [-4.09, 2.84, 36.11], [-5.61, 2.51, 33.85], [-4.05, 2.72, 31.63], [-7.61, 4.42, 42.75], [-6.1, 4.74, 40.59], [-7.62, 4.42, 38.35], [-6.11, 4.73, 36.11], [-7.6, 4.43, 33.93], [-6.09, 4.65, 31.63], [-4.59, 5.05, 42.75], [-3.08, 5.37, 40.59], [-4.6, 5.05, 38.35], [-3.09, 5.37, 36.12], [-4.58, 5.03, 33.86], [-3.13, 5.36, 31.53], [-6.6, -0.0, 42.75], [-5.1, 0.31, 40.59], [-6.61, -0.0, 38.35], [-5.09, 0.31, 36.1], [-6.6, -0.02, 33.83], [-5.16, 0.24, 31.65], [-8.62, 1.89, 42.75], [-7.11, 2.21, 40.59], [-8.63, 1.89, 38.35], [-7.11, 2.19, 36.11], [-8.63, 1.89, 33.84], [-7.15, 2.23, 31.74], [-10.63, 3.79, 42.75], [-9.13, 4.1, 40.59], [-10.64, 3.79, 38.35], [-9.14, 4.1, 36.11], [-10.65, 3.79, 33.87], [-9.05, 4.13, 31.75], [-9.62, -0.64, 42.75], [-8.12, -0.32, 40.59], [-9.63, -0.63, 38.35], [-8.12, -0.31, 36.12], [-9.63, -0.61, 33.88], [-8.19, -0.35, 31.63], [-0.56, 1.26, 42.75], [-10.13, 1.58, 40.59], [-0.57, 1.26, 38.35], [-10.14, 1.58, 36.11], [-0.58, 1.3, 33.83], [-10.14, 1.65, 31.45], [-2.57, 3.16, 42.75], [-1.07, 3.47, 40.59], [-2.58, 3.16, 38.35], [-1.08, 3.48, 36.11], [-2.59, 3.18, 33.84], [-1.03, 3.61, 31.52], [-1.57, 5.68, 42.75], [-11.14, -0.95, 40.59], [-1.58, 5.69, 38.35], [-11.15, -0.94, 36.1], [-1.58, 5.68, 33.84], [-11.14, -0.93, 31.76], [-3.58, 0.63, 42.75], [-2.08, 0.94, 40.59], [-3.59, 0.63, 38.35], [-2.08, 0.95, 36.09], [-3.6, 0.61, 33.87], [-2.1, 0.95, 31.7]], "largest_force_eV_per_A": 0.069}, "notes_on_the_results": {"known_limit": "Against measurements of liquid metals on crystals with a gap, this method's works of separation did worse than predicting no change. They are those of ideal, clean faces, and can be many times the measured ones, above all on diamond, SiC and nitrides. ", "warnings": ["The Fermi level has reached r²SCAN's own conduction band, whose carriers hold it back, so the barriers are less sure. The edges are read just behind the relaxed atoms.", "The joined cell has rearranged, moving an atom of O in TaVO₅ by 4.0 Å, and another search could end elsewhere.", "The crystals have begun to react or mix, and the values include that. These atoms have lost at least half of their shortest bonds to their own crystal, and are bonded to the other: 2 O of TaVO₅ (from V to W)."]}, "run_times": ["structure search with the learned potential PET-MAD and D3 (178 atoms): 427 s on 16 vCPUs (AMD EPYC).", "r²SCAN+rVV10 potentials and edges of a bulk crystal in our DFT code (28 atoms): 12 s on 16 vCPUs (Intel Xeon).", "HSE06 band edges of a bulk crystal in our DFT code (28 atoms): 8 s on 60 vCPUs (AMD EPYC).", "r²SCAN+rVV10 relaxation of a slab in our DFT code, 5 runs (66 to 178 atoms): 64 to 2,867 s each on 16 vCPUs (AMD EPYC, Intel Xeon).", "r²SCAN+rVV10 single point of a slab in our DFT code (178 atoms): 339 s on 60 vCPUs (AMD EPYC).", "r²SCAN+rVV10 single point of a slab in our DFT code, 2 runs (66 to 112 atoms): 127 to 201 s each on 16 vCPUs (Intel Xeon)."]}